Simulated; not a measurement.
{"material": "P4/nmm ZrSiSe(001) on P-4m2 CdZnTe₂(100) [zincblende (110)]", "family": "metals on semiconductors and insulators", "design": {"substrate": "CdZnTe2", "film": "ZrSiSe", "fit": 1}, "method": "One abrupt interface between two stoichiometric slabs in vacuum, at 0 K, with the film strained to the substrate. Indices are on the axes of each space group's standard setting. Each crystal was relaxed beforehand in r²SCAN+rVV10 in VASP. The learned potential PET-MAD ranked its faces and endings, and with D3 chose the arrangement, and but for magnetic metals and some other magnets set the film's thinning and inner displacements and each slab's far face, which DFT holds as they are. r²SCAN+rVV10 in our DFT code (PAW, 480 eV, dipole correction) relaxed up to 6 Å on each side of the interface, and the same atoms of each slab alone, for up to three pairs of endings. The values are those of the pair with the highest work of separation less the cost of its two cuts, which is the potential's less what the bare slabs gain in DFT. Band edges are those of the unstrained bulk crystals in HSE06, plus any spin–orbit shift from r²SCAN in VASP, lined up by the atoms' potentials in each slab's middle, and followed to the interface along any field there.", "check_against_measurements": {"summary": "The barriers were compared with published measurements on 249 pairs, whatever face was measured and with a pair's two barriers related by its measured gap, and were 0.45 eV off for electrons and 0.53 for holes (root mean square), with the largest misses on wide gaps. Their differences between two substrates under one metal beat predicting none, though for electrons only narrowly without the gaps of over 5 eV, but those between two metals on one substrate didn't: they were 0.44 eV off against 0.38, though 70% of those measured at 0.2 eV or more had the right sign. The works were compared with those of 62 pairs, mostly from liquid drops on ceramics or glass and then raised by 28% (the median by which the solid metals' calculated surface energies exceed their liquids' measured surface tensions), and were 0.76 J/m² too high on average, most of all on nitrides, SiC and diamond, and their differences were worse than predicting none (1.04 against 0.54 J/m²). The dipole is unchecked. Where two metals' barriers were calculated to differ by 0.65 eV or more, the measured difference was typically a third of that, so a ranking of metals is the calculation's, and may not hold in real contacts. The 25 electron barriers that were calculated at 0.6 eV or less, with 1.5 eV or more for holes, were 0.5 eV too low on average. About a fifth of the library was added after this comparison: most of its magnets, ordered alloys and semimetals, every crystal of over 24 atoms, and those with Pr, Nd or a noble gas. Eleven electron barriers with those metals, seven of them Cr's, were then 0.77 eV off, or 0.43 without Cr on BN, which was 2.2 eV too low. Three more were stopped unfinished.", "properties": {"electron barrier": {"bar": "missed, with an error in a change of substrate of 0.63 eV, against a bar of 0.40 and 1.31 for predicting no change", "least_change_taken_as_resolved": "0.65 eV"}, "hole barrier": {"bar": "missed, with an error in a change of substrate of 0.80 eV, against a bar of 0.40 and 1.71 for predicting no change", "least_change_taken_as_resolved": "0.8 eV"}}, "failed": {"a barrier's change between two metals on one substrate": "an error of 0.44 eV, against a bar of 0.40 and 0.38 for predicting no change", "work of separation": "an error in a change of 1.04 J/m², against a bar of 0.45 and 0.54 for predicting no change"}}, "known_limit": "Against measurements of liquid metals on crystals with a gap, this method's works of separation did worse than predicting no change. They are those of ideal, clean faces, and can be many times the measured ones, above all on diamond, SiC and nitrides.", "warnings": ["Under this face, CdZnTe₂'s ordered cell has planes with unlike shares of Cd and Zn, where a random alloy's are alike. So its bare levels and the values belong to this ordering and ending, and needn't be the alloy's.", "CdZnTe₂ is a small ordered cell, which stands for a crystal whose mixed atoms are usually disordered. Its gap and band edges may differ from a random one's by a few tenths of an eV.", "Nothing tests how far the two crystals would react in time, or whether this interface could be grown. Other faces, endings or oxygen contents can give very different values."], "caution": "Some of these results are doubtful; see the notes after them.", "substrate": {"formula": "CdZnTe2", "space_group": "P-4m2", "lattice_lengths_A": [4.431, 4.431, 6.381], "face": "(100)", "cells_in_the_ending": 1, "outer_planes_before_relaxing": "CdTe, ZnTe at 2.2 Å", "on_the_relaxed_bare_face": "each element's outermost atom lies at a depth of 0.0 Å for Te, 0.7 Å for Cd and 2.3 Å for Zn", "hse06_gap_eV": 1.53, "r2scan_rvv10_gap_without_spin_orbit_coupling_eV": 1.36, "spin_orbit_coupling_included": true, "bare_ionisation_energy_eV": 5.32, "bare_electron_affinity_eV": 3.79}, "film": {"formula": "ZrSiSe", "space_group": "P4/nmm", "lattice_lengths_A": [3.61, 3.61, 8.538], "face": "(001)", "cells_in_the_ending": 1, "outer_planes_before_relaxing": "Se, Zr at 1.0 Å", "on_the_relaxed_bare_face": "each element's outermost atom lies at a depth of 0.0 Å for Se, 1.2 Å for Zr and 3.3 Å for Si", "note": "The lattice lengths are the unstrained crystal's, and the bare levels the strained film's.", "bare_work_function_eV": 4.9}, "fit": "9 cells of ZrSiSe(001) on 4 of CdZnTe₂(100), with [130] along [021], in 113.1 Å² and 188 atoms; the film is strained by +1.0% and −4.5% in the plane and +2.6% along its normal", "values": {"electron_barrier_eV": 1.06, "hole_barrier_eV": 0.47, "work_of_separation_J_per_m2": 0.24, "shortest_distance_across_A": 3.66, "interface_dipole_eV": 0.06}, "standard_errors": {"work_of_separation_J_per_m2": 0.01, "electron_barrier_eV": 0.08, "hole_barrier_eV": 0.08, "interface_dipole_eV": 0.03, "shortest_distance_across_A": 0.03}, "definitions": {"electron_barrier_eV": "The substrate's conduction edge less the Fermi level.", "hole_barrier_eV": "The Fermi level less the substrate's valence edge.", "work_of_separation_J_per_m2": "The energy to part the interface into two relaxed slabs, with the film still strained.", "shortest_distance_across_A": "The shortest distance between an atom of the substrate and one of the film.", "interface_dipole_eV": "How far joining raises the film's levels against the substrate's, from where a common vacuum level puts them.", "standard_errors": "Rough allowances for tied endings, a field in a slab, charge in r²SCAN's bands or a semimetal's gap on the k-mesh. They aren't statistical, and leave out the method's own error."}, "search": ["the learned potential PET-MAD, with D3's dispersion, relaxed 32 placings of 2 pairs of endings, and has a work of separation of 0.26 J/m² for this one", "CdZnTe₂ ends, before relaxing and in one cell of its face, in CdTe, ZnTe at 2.2 Å", "ZrSiSe ends, before relaxing and in one cell of its face, in Se, Zr at 1.0 Å", "CdZnTe₂'s indices are on its ordered cell's axes, and its (100) is the (110) face of its parent zincblende"], "other_endings": ["in the same DFT with CdZnTe₂ ending in ZnTe, CdTe at 2.2 Å, which ranks 0.02 J/m² behind: electron barrier 0.89 eV, hole barrier 0.63 eV, dipole +0.11 eV and work of separation 0.22 J/m², with a bare ionisation energy of 5.42 eV for CdZnTe₂ and Se–Te nearest across (its joined cell's furthest atom, of Zn, moved 0.72 Å)", "another pair of endings ties with the first, in this ranking or in the potential's alone, so its values could have come first"], "bonding": "shortest distance across 3.66 Å (Se–Te, the film's atom first); contacts within 1.17 times their covalent radii and 0.7 Å of both atoms' shortest: none", "structure": {"cell_A": [[8.861, 6.381, 0.0], [-8.861, 6.381, 0.0], [0.0, 0.0, 51.84]], "symbols": "Zn Te Cd Te Zn Te Cd Te Zn Te Cd Te Zn Te Cd Te Zn Te Cd Te Zn Te Cd Te Zn Te Cd Te Zn Te Cd Te Zn Te Cd Te Zn Te Cd Te Zn Te Cd Te Zn Te Cd Te Zn Te Cd Te Zn Te Cd Te Zn Te Cd Te Zn Te Cd Te Zn Te Cd Te Zn Te Cd Te Zn Te Cd Te Zn Te Cd Te Se Zr Si Si Zr Se Se Zr Si Si Zr Se Se Zr Si Si Zr Se Se Zr Si Si Zr Se Se Zr Si Si Zr Se Se Zr Si Si Zr Se Se Zr Si Si Zr Se Se Zr Si Si Zr Se Se Zr Si Si Zr Se Se Zr Si Si Zr Se Se Zr Si Si Zr Se Se Zr Si Si Zr Se Se Zr Si Si Zr Se Se Zr Si Si Zr Se Se Zr Si Si Zr Se Se Zr Si Si Zr Se Se Zr Si Si Zr Se Se Zr Si Si Zr Se", "substrate_atoms": 80, "positions_from_the_learned_potential_A": [[-2.22, 9.16, 7.33], [-4.43, 8.03, 6.54], [-4.43, 6.47, 8.88], [-2.22, 11.1, 9.05], [-2.22, 9.57, 11.21], [-4.43, 8.11, 11.21], [-4.43, 6.38, 13.42], [-2.22, 11.03, 13.42], [-2.22, 9.57, 15.64], [-4.43, 8.11, 15.64], [-4.43, 6.38, 17.85], [-2.22, 11.03, 17.85], [-2.22, 9.57, 20.07], [-4.43, 8.11, 20.07], [-4.42, 6.37, 22.26], [-2.21, 11.03, 22.29], [-2.22, 9.59, 24.53], [-4.43, 8.13, 24.47], [-4.43, 5.99, 26.2], [-2.23, 10.83, 26.82], [2.21, 2.78, 7.33], [-0.0, 1.64, 6.54], [0.0, 0.09, 8.88], [2.21, 4.72, 9.05], [2.22, 3.19, 11.21], [-0.0, 1.73, 11.21], [0.0, 0.0, 13.42], [2.22, 4.65, 13.42], [2.22, 3.19, 15.64], [-0.0, 1.73, 15.64], [0.0, 0.0, 17.85], [2.22, 4.65, 17.85], [2.22, 3.19, 20.07], [-0.0, 1.73, 20.07], [0.01, 12.75, 22.27], [2.22, 4.66, 22.27], [2.2, 3.21, 24.49], [-0.01, 1.72, 24.49], [-0.02, 12.35, 26.23], [2.2, 4.43, 26.77], [2.21, 9.16, 7.33], [-0.0, 8.03, 6.54], [0.0, 6.47, 8.88], [2.21, 11.1, 9.05], [2.22, 9.57, 11.21], [0.0, 8.11, 11.21], [0.0, 6.38, 13.42], [2.22, 11.03, 13.42], [2.22, 9.57, 15.64], [0.0, 8.11, 15.64], [0.0, 6.38, 17.85], [2.22, 11.03, 17.85], [2.22, 9.57, 20.07], [0.0, 8.11, 20.07], [0.0, 6.39, 22.28], [2.22, 11.02, 22.29], [2.22, 9.6, 24.55], [0.01, 8.13, 24.51], [0.02, 5.99, 26.26], [2.22, 10.89, 26.82], [-2.22, 2.78, 7.33], [4.43, 8.03, 6.54], [4.43, 6.47, 8.88], [-2.22, 4.72, 9.05], [-2.22, 3.19, 11.21], [4.43, 8.11, 11.21], [4.43, 6.38, 13.42], [-2.22, 4.65, 13.42], [-2.22, 3.19, 15.64], [4.43, 8.11, 15.64], [4.43, 6.38, 17.85], [-2.22, 4.65, 17.85], [-2.22, 3.19, 20.07], [4.43, 8.11, 20.07], [4.44, 6.39, 22.28], [-2.21, 4.65, 22.27], [-2.21, 3.21, 24.51], [4.43, 8.11, 24.52], [4.42, 5.97, 26.25], [-2.22, 4.5, 26.76], [-4.52, 7.72, 45.3], [-4.03, 5.23, 44.13], [-3.04, 6.65, 41.97], [-5.5, 6.29, 41.99], [-4.52, 7.71, 39.82], [-4.03, 5.23, 38.74], [-4.52, 7.71, 36.48], [-4.03, 5.23, 35.4], [-3.04, 6.65, 33.23], [-5.51, 6.29, 33.25], [-4.52, 7.71, 31.09], [-4.04, 5.23, 29.94], [-6.49, 4.88, 45.3], [2.87, 8.78, 44.13], [-5.01, 3.81, 41.97], [1.39, 9.84, 41.99], [-6.49, 4.87, 39.82], [2.86, 8.77, 38.74], [-6.49, 4.87, 36.48], [2.86, 8.77, 35.4], [-5.01, 3.81, 33.23], [1.39, 9.83, 33.25], [-6.49, 4.87, 31.09], [2.87, 8.76, 29.93], [0.4, 8.43, 45.3], [0.9, 5.94, 44.13], [1.88, 7.36, 41.97], [-0.58, 7.0, 41.99], [0.4, 8.41, 39.82], [0.9, 5.93, 38.74], [0.4, 8.42, 36.48], [0.89, 5.94, 35.4], [1.88, 7.35, 33.23], [-0.58, 7.0, 33.25], [0.4, 8.42, 31.09], [0.88, 5.95, 29.93], [1.39, 3.46, 45.3], [-6.98, 7.36, 44.13], [2.87, 2.39, 41.97], [0.4, 2.04, 41.99], [1.39, 3.45, 39.82], [-6.98, 7.35, 38.74], [1.39, 3.45, 36.48], [-6.98, 7.35, 35.4], [2.86, 2.39, 33.23], [0.4, 2.04, 33.25], [1.39, 3.45, 31.09], [-6.98, 7.36, 29.9], [-0.58, 0.63, 45.3], [-0.09, 10.91, 44.13], [-7.96, 5.94, 41.97], [7.29, 5.58, 41.99], [-0.58, 0.62, 39.82], [-0.09, 10.9, 38.74], [-0.58, 0.62, 36.48], [-0.09, 10.9, 35.4], [-7.97, 5.94, 33.23], [7.29, 5.58, 33.25], [-0.58, 0.62, 31.09], [-0.09, 10.9, 29.95], [-2.55, 10.55, 45.3], [-2.06, 8.07, 44.13], [-1.07, 9.48, 41.97], [-3.54, 9.13, 41.99], [-2.55, 10.54, 39.82], [-2.06, 8.06, 38.74], [-2.55, 10.54, 36.48], [-2.06, 8.06, 35.4], [-1.08, 9.48, 33.23], [-3.53, 9.13, 33.25], [-2.55, 10.54, 31.08], [-2.06, 8.05, 29.9], [-1.56, 5.59, 45.3], [-1.07, 3.11, 44.13], [-0.09, 4.52, 41.97], [-2.55, 4.17, 41.99], [-1.57, 5.58, 39.82], [-1.07, 3.1, 38.74], [-1.57, 5.58, 36.48], [-1.07, 3.1, 35.4], [-0.09, 4.52, 33.22], [-2.55, 4.16, 33.25], [-1.57, 5.58, 31.09], [-1.07, 3.09, 29.94], [-3.53, 2.75, 45.3], [5.82, 6.65, 44.13], [-2.06, 1.69, 41.97], [4.34, 7.71, 41.99], [-3.53, 2.74, 39.82], [5.82, 6.64, 38.74], [-3.54, 2.75, 36.48], [5.82, 6.64, 35.4], [-2.06, 1.68, 33.23], [4.34, 7.71, 33.25], [-3.54, 2.75, 31.09], [5.81, 6.66, 29.91], [3.36, 6.3, 45.3], [3.85, 3.82, 44.13], [4.84, 5.23, 41.97], [2.37, 4.87, 41.99], [3.36, 6.29, 39.82], [3.85, 3.81, 38.74], [3.36, 6.29, 36.48], [3.85, 3.81, 35.4], [4.83, 5.23, 33.22], [2.37, 4.87, 33.25], [3.35, 6.29, 31.09], [3.86, 3.81, 29.96]], "relaxed_positions_A": [[-2.22, 9.16, 7.33], [-4.43, 8.03, 6.54], [-4.43, 6.47, 8.88], [-2.22, 11.1, 9.05], [-2.22, 9.57, 11.21], [-4.43, 8.11, 11.21], [-4.43, 6.38, 13.42], [-2.22, 11.03, 13.42], [-2.22, 9.57, 15.64], [-4.43, 8.11, 15.64], [-4.43, 6.38, 17.85], [-2.22, 11.03, 17.85], [-2.22, 9.57, 20.07], [-4.43, 8.11, 20.07], [-4.43, 6.37, 22.26], [-2.22, 11.03, 22.28], [-2.22, 9.6, 24.53], [-4.44, 8.13, 24.46], [-4.44, 6.0, 26.18], [-2.24, 10.84, 26.83], [2.21, 2.78, 7.33], [-0.0, 1.64, 6.54], [0.0, 0.09, 8.88], [2.21, 4.72, 9.05], [2.22, 3.19, 11.21], [0.0, 1.73, 11.21], [0.0, 0.0, 13.42], [2.22, 4.65, 13.42], [2.22, 3.19, 15.64], [0.0, 1.73, 15.64], [0.0, 0.0, 17.85], [2.22, 4.65, 17.85], [2.22, 3.19, 20.07], [0.0, 1.73, 20.07], [0.0, 12.75, 22.27], [2.21, 4.66, 22.26], [2.2, 3.22, 24.48], [-0.01, 1.73, 24.48], [-0.03, 12.35, 26.21], [2.18, 4.44, 26.77], [2.21, 9.16, 7.33], [-0.0, 8.03, 6.54], [0.0, 6.47, 8.88], [2.21, 11.1, 9.05], [2.22, 9.57, 11.21], [0.0, 8.11, 11.21], [0.0, 6.38, 13.42], [2.22, 11.03, 13.42], [2.22, 9.57, 15.64], [0.0, 8.11, 15.64], [0.0, 6.38, 17.85], [2.22, 11.03, 17.85], [2.22, 9.57, 20.07], [0.0, 8.11, 20.07], [-0.0, 6.4, 22.28], [2.22, 11.02, 22.29], [2.22, 9.61, 24.56], [0.0, 8.13, 24.5], [-0.0, 5.99, 26.22], [2.21, 10.91, 26.83], [-2.22, 2.78, 7.33], [4.43, 8.03, 6.54], [4.43, 6.47, 8.88], [-2.22, 4.72, 9.05], [-2.22, 3.19, 11.21], [4.43, 8.11, 11.21], [4.43, 6.38, 13.42], [-2.22, 4.65, 13.42], [-2.22, 3.19, 15.64], [4.43, 8.11, 15.64], [4.43, 6.38, 17.85], [-2.22, 4.65, 17.85], [-2.22, 3.19, 20.07], [4.43, 8.11, 20.07], [4.43, 6.39, 22.29], [-2.21, 4.65, 22.27], [-2.21, 3.22, 24.51], [4.43, 8.11, 24.52], [4.41, 5.96, 26.24], [-2.24, 4.5, 26.77], [-4.51, 7.72, 45.33], [-4.02, 5.23, 44.16], [-3.04, 6.65, 41.99], [-5.5, 6.29, 42.02], [-4.52, 7.7, 39.84], [-4.02, 5.22, 38.76], [-4.52, 7.71, 36.5], [-4.02, 5.22, 35.42], [-3.04, 6.64, 33.24], [-5.5, 6.29, 33.27], [-4.51, 7.71, 31.09], [-4.03, 5.23, 29.95], [-6.48, 4.88, 45.33], [2.87, 8.78, 44.16], [-5.01, 3.81, 41.99], [1.39, 9.84, 42.02], [-6.48, 4.87, 39.84], [2.87, 8.77, 38.76], [-6.49, 4.87, 36.5], [2.87, 8.77, 35.42], [-5.01, 3.81, 33.24], [1.39, 9.83, 33.27], [-6.49, 4.87, 31.09], [2.87, 8.75, 29.94], [0.41, 8.42, 45.33], [0.9, 5.94, 44.16], [1.89, 7.36, 41.99], [-0.58, 7.0, 42.02], [0.41, 8.41, 39.84], [0.9, 5.93, 38.76], [0.41, 8.41, 36.5], [0.9, 5.93, 35.42], [1.88, 7.35, 33.24], [-0.58, 7.0, 33.27], [0.4, 8.42, 31.1], [0.89, 5.95, 29.94], [1.39, 3.46, 45.33], [-6.98, 7.36, 44.16], [2.87, 2.39, 41.99], [0.41, 2.04, 42.02], [1.39, 3.45, 39.84], [-6.98, 7.35, 38.76], [1.39, 3.45, 36.5], [-6.98, 7.35, 35.42], [2.87, 2.39, 33.24], [0.41, 2.03, 33.27], [1.39, 3.45, 31.1], [-6.98, 7.36, 29.91], [-0.58, 0.63, 45.33], [-0.08, 10.9, 44.16], [-7.96, 5.94, 41.99], [7.3, 5.58, 42.02], [-0.58, 0.61, 39.84], [-0.09, 10.9, 38.76], [-0.58, 0.62, 36.5], [-0.09, 10.9, 35.42], [-7.96, 5.93, 33.24], [7.3, 5.58, 33.27], [-0.57, 0.62, 31.1], [-0.08, 10.9, 29.96], [-2.55, 10.55, 45.33], [-2.05, 8.07, 44.16], [-1.07, 9.48, 41.99], [-3.53, 9.13, 42.02], [-2.55, 10.54, 39.84], [-2.05, 8.06, 38.76], [-2.55, 10.54, 36.5], [-2.05, 8.06, 35.42], [-1.07, 9.48, 33.24], [-3.53, 9.12, 33.27], [-2.54, 10.54, 31.09], [-2.05, 8.05, 29.92], [-1.56, 5.59, 45.33], [-1.07, 3.11, 44.16], [-0.08, 4.52, 41.99], [-2.55, 4.16, 42.02], [-1.56, 5.58, 39.84], [-1.07, 3.1, 38.76], [-1.56, 5.58, 36.5], [-1.07, 3.1, 35.42], [-0.09, 4.52, 33.24], [-2.55, 4.16, 33.27], [-1.56, 5.58, 31.1], [-1.06, 3.08, 29.96], [-3.53, 2.75, 45.33], [5.82, 6.65, 44.16], [-2.05, 1.68, 41.99], [4.35, 7.71, 42.02], [-3.53, 2.74, 39.84], [5.82, 6.64, 38.76], [-3.53, 2.74, 36.5], [5.82, 6.64, 35.42], [-2.05, 1.68, 33.24], [4.35, 7.71, 33.27], [-3.53, 2.74, 31.1], [5.81, 6.66, 29.92], [3.36, 6.3, 45.33], [3.85, 3.82, 44.16], [4.84, 5.23, 41.99], [2.38, 4.87, 42.02], [3.36, 6.29, 39.84], [3.85, 3.81, 38.76], [3.36, 6.29, 36.5], [3.85, 3.81, 35.42], [4.84, 5.22, 33.24], [2.38, 4.87, 33.27], [3.36, 6.29, 31.1], [3.87, 3.8, 29.96]], "largest_force_eV_per_A": 0.017}, "notes_on_the_results": {"warnings": ["ZrSiSe has few states at its Fermi level, which its faces, strain or doping can therefore move, and it's calculated without spin–orbit coupling."]}, "run_times": ["structure search with the learned potential PET-MAD and D3 (188 atoms): 237 s on 16 vCPUs (AMD EPYC).", "r²SCAN+rVV10 potentials and edges of a bulk crystal in our DFT code (4 atoms): 5 s on 16 vCPUs (AMD EPYC).", "HSE06 band edges of a bulk crystal in our DFT code (4 atoms): 8 s on 16 vCPUs (AMD EPYC).", "r²SCAN+rVV10 relaxation of a slab in our DFT code, 5 runs (80 to 188 atoms): 51 to 1,043 s each on 16 vCPUs (AMD EPYC, Intel Xeon).", "r²SCAN+rVV10 single point of a slab in our DFT code, 2 runs (188 atoms): 601 to 627 s each on 60 vCPUs (AMD EPYC, Intel Xeon).", "r²SCAN+rVV10 single point of a slab in our DFT code, 3 runs (80 to 108 atoms): 128 to 233 s each on 16 vCPUs (AMD EPYC, Intel Xeon)."]}